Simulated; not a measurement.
{"series": "Ordered monolayers: R = 11-aminoundecyl; α-quartz SiO₂(0001) with 9.7 geminal silanols per nm²; 3.25 molecules per nm²", "what_changes": "the head", "about": "These values are gathered from the members' own records, and the series may have further members that aren't given here. A pair of members is compared in the methods that have both. The methods disagree on it if two put it in opposite orders, each by more than any stated margin, and it's otherwise too close to tell if one is within that margin. Signs are counted likewise. A percentage is null where the mean size is within the margin. Agreement between methods doesn't show that they're right.", "quantities": [{"quantity": "the energy of the equation, per molecule, in eV", "methods_and_checks": ["Plane-wave PAW DFT in VASP 6.6.1, at 0 K with no vibrations. rev-vdW-DF2 relaxed the structures, and r²SCAN+rVV10, optB88-vdW and BEEF-vdW are single points on those. These calculations missed our marks against measured monolayers, as their changes of work function are off by 69 to 87%, mostly too negative, and their energies are unchecked. A second, harder search of 55 random layers found a packing over 0.1 eV lower for 3 of them, by up to 0.3 eV (16%). It moved their changes of work function, which depend strongly on the packing, by about 0.14 eV (12%) on average, and by up to 1.6 eV."], "members": [{"member": "O–H* + R–Si(OH)₃ → O–Si(OH)₂R* + H₂O", "rev-vdW-DF2": -1.38, "r²SCAN+rVV10": -1.42, "optB88-vdW": -1.88, "BEEF-vdW": -1.04}, {"member": "O–H* + R–SiMe₂(NMe₂) → O–SiMe₂R* + HNMe₂", "rev-vdW-DF2": -0.92, "r²SCAN+rVV10": -1.04, "optB88-vdW": -1.46, "BEEF-vdW": -0.5}], "agreement": {"margin": 0.1, "all methods": {"on_each_member's_sign": {"agree": 2, "disagree": 0}, "on_each_pair's_order": {"agree": 1, "disagree": 0}}, "r²SCAN+rVV10 against rev-vdW-DF2": {"on_each_member's_sign": {"agree": 2, "disagree": 0}, "on_each_pair's_order": {"agree": 1, "disagree": 0}, "mean_difference": -0.08, "mean_absolute_difference_as_percent_of_the_mean_size": 7.0, "mean_absolute_difference_in_changes_between_members_as_percent_of_their_mean_size": 17.4}, "optB88-vdW against rev-vdW-DF2": {"on_each_member's_sign": {"agree": 2, "disagree": 0}, "on_each_pair's_order": {"agree": 1, "disagree": 0}, "mean_difference": -0.52, "mean_absolute_difference_as_percent_of_the_mean_size": 45.2, "mean_absolute_difference_in_changes_between_members_as_percent_of_their_mean_size": 8.7}, "BEEF-vdW against rev-vdW-DF2": {"on_each_member's_sign": {"agree": 2, "disagree": 0}, "on_each_pair's_order": {"agree": 1, "disagree": 0}, "mean_difference": 0.38, "mean_absolute_difference_as_percent_of_the_mean_size": 33.0, "mean_absolute_difference_in_changes_between_members_as_percent_of_their_mean_size": 17.4}}}, {"quantity": "the change of work function, in eV", "methods_and_checks": ["Plane-wave PAW DFT in VASP 6.6.1, at 0 K with no vibrations. rev-vdW-DF2 relaxed the structures, and r²SCAN+rVV10, optB88-vdW and BEEF-vdW are single points on those. These calculations missed our marks against measured monolayers, as their changes of work function are off by 69 to 87%, mostly too negative, and their energies are unchecked. A second, harder search of 55 random layers found a packing over 0.1 eV lower for 3 of them, by up to 0.3 eV (16%). It moved their changes of work function, which depend strongly on the packing, by about 0.14 eV (12%) on average, and by up to 1.6 eV."], "members": [{"member": "O–H* + R–Si(OH)₃ → O–Si(OH)₂R* + H₂O", "rev-vdW-DF2": 0.35, "r²SCAN+rVV10": 0.37, "optB88-vdW": 0.36, "BEEF-vdW": 0.35}, {"member": "O–H* + R–SiMe₂(NMe₂) → O–SiMe₂R* + HNMe₂", "rev-vdW-DF2": -0.93, "r²SCAN+rVV10": -0.93, "optB88-vdW": -0.93, "BEEF-vdW": -0.93}], "agreement": {"margin": 0.3, "all methods": {"on_each_member's_sign": {"agree": 2, "disagree": 0}, "on_each_pair's_order": {"agree": 1, "disagree": 0}}, "r²SCAN+rVV10 against rev-vdW-DF2": {"on_each_member's_sign": {"agree": 2, "disagree": 0}, "on_each_pair's_order": {"agree": 1, "disagree": 0}, "mean_difference": 0.01, "mean_absolute_difference_as_percent_of_the_mean_size": 1.6, "mean_absolute_difference_in_changes_between_members_as_percent_of_their_mean_size": 1.6}, "optB88-vdW against rev-vdW-DF2": {"on_each_member's_sign": {"agree": 2, "disagree": 0}, "on_each_pair's_order": {"agree": 1, "disagree": 0}, "mean_difference": 0.005, "mean_absolute_difference_as_percent_of_the_mean_size": 0.8, "mean_absolute_difference_in_changes_between_members_as_percent_of_their_mean_size": 0.8}, "BEEF-vdW against rev-vdW-DF2": {"on_each_member's_sign": {"agree": 2, "disagree": 0}, "on_each_pair's_order": {"agree": 1, "disagree": 0}, "mean_difference": 0.0, "mean_absolute_difference_as_percent_of_the_mean_size": 0.0, "mean_absolute_difference_in_changes_between_members_as_percent_of_their_mean_size": 0.0}}}]}